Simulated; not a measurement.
{"material": "Fm-3m LaSe(100) on P2₁/c La₂SiO₅(010)", "family": "metals on semiconductors and insulators", "design": {"substrate": "La2SiO5", "film": "LaSe", "fit": 1}, "method": "One abrupt interface between two stoichiometric slabs in vacuum, at 0 K, with the film strained to the substrate. Indices are on the axes of each space group's standard setting. Each crystal was relaxed beforehand in r²SCAN+rVV10 in VASP. The learned potential PET-MAD ranked its faces and endings, and with D3 chose the arrangement, and but for magnetic metals and some other magnets set the film's thinning and inner displacements and each slab's far face, which DFT holds as they are. r²SCAN+rVV10 in our DFT code (PAW, 480 eV, dipole correction) relaxed up to 6 Å on each side of the interface, and the same atoms of each slab alone, for up to three pairs of endings. The values are those of the pair with the highest work of separation less the cost of its two cuts, which is the potential's less what the bare slabs gain in DFT. Band edges are those of the unstrained bulk crystals in HSE06, plus any spin–orbit shift from r²SCAN in VASP, lined up by the atoms' potentials in each slab's middle, and followed to the interface along any field there.", "check_against_measurements": {"summary": "The barriers were compared with published measurements on 249 pairs, whatever face was measured and with a pair's two barriers related by its measured gap, and were 0.45 eV off for electrons and 0.53 for holes (root mean square), with the largest misses on wide gaps. Their differences between two substrates under one metal beat predicting none, though for electrons only narrowly without the gaps of over 5 eV, but those between two metals on one substrate didn't: they were 0.44 eV off against 0.38, though 70% of those measured at 0.2 eV or more had the right sign. The works were compared with those of 62 pairs, mostly from liquid drops on ceramics or glass and then raised by 28% (the median by which the solid metals' calculated surface energies exceed their liquids' measured surface tensions), and were 0.76 J/m² too high on average, most of all on nitrides, SiC and diamond, and their differences were worse than predicting none (1.04 against 0.54 J/m²). The dipole is unchecked. Where two metals' barriers were calculated to differ by 0.65 eV or more, the measured difference was typically a third of that, so a ranking of metals is the calculation's, and may not hold in real contacts. The 25 electron barriers that were calculated at 0.6 eV or less, with 1.5 eV or more for holes, were 0.5 eV too low on average. About a fifth of the library was added after this comparison: most of its magnets, ordered alloys and semimetals, every crystal of over 24 atoms, and those with Pr, Nd or a noble gas. Eleven electron barriers with those metals, seven of them Cr's, were then 0.77 eV off, or 0.43 without Cr on BN, which was 2.2 eV too low. Three more were stopped unfinished.", "properties": {"electron barrier": {"bar": "missed, with an error in a change of substrate of 0.63 eV, against a bar of 0.40 and 1.31 for predicting no change", "least_change_taken_as_resolved": "0.65 eV"}, "hole barrier": {"bar": "missed, with an error in a change of substrate of 0.80 eV, against a bar of 0.40 and 1.71 for predicting no change", "least_change_taken_as_resolved": "0.8 eV"}}, "failed": {"a barrier's change between two metals on one substrate": "an error of 0.44 eV, against a bar of 0.40 and 0.38 for predicting no change", "work of separation": "an error in a change of 1.04 J/m², against a bar of 0.45 and 0.54 for predicting no change"}}, "known_limit": "Against measurements of liquid metals on crystals with a gap, this method's works of separation did worse than predicting no change. They are those of ideal, clean faces, and can be many times the measured ones, above all on diamond, SiC and nitrides.", "warnings": ["Only those faces of La₂SiO₅ that have small cells were tried, so it may have one of lower energy.", "Nothing tests how far the two crystals would react in time, or whether this interface could be grown. Other faces, endings or oxygen contents can give very different values."], "caution": "Some of these results are doubtful; see the notes after them.", "substrate": {"formula": "La2SiO5", "space_group": "P2_1/c", "lattice_lengths_A": [9.279, 7.502, 7.012], "face": "(010)", "cells_in_the_ending": 1, "outer_planes_before_relaxing": "O, La₂O₂ at 0.8 Å, SiO at 1.3 Å, O at 1.6 Å", "on_the_relaxed_bare_face": "each element's outermost atom lies at a depth of 0.0 Å for O, 0.9 Å for La and 1.2 Å for Si", "hse06_gap_eV": 6.24, "r2scan_rvv10_gap_without_spin_orbit_coupling_eV": 5.07, "spin_orbit_coupling_included": true, "bare_ionisation_energy_eV": 6.88, "bare_electron_affinity_eV": 0.63}, "film": {"formula": "LaSe", "space_group": "Fm-3m", "lattice_lengths_A": [6.083, 6.083, 6.083], "face": "(100)", "cells_in_the_ending": 1, "outer_planes_before_relaxing": "LaSe, LaSe at 3.0 Å", "on_the_relaxed_bare_face": "each element's outermost atom lies at a depth of 0.0 Å for Se and 0.3 Å for La", "note": "The lattice lengths are the unstrained crystal's, and the bare levels the strained film's.", "bare_work_function_eV": 2.32}, "fit": "10 cells of LaSe(100) on 3 of La₂SiO₅(010), with [01-3] along [101], in 185.0 Å² and 320 atoms; the film is strained by +2.4% and −2.4% in the plane and +0.2% along its normal", "values": {"electron_barrier_eV": 1.06, "hole_barrier_eV": 5.18, "work_of_separation_J_per_m2": 0.93, "shortest_distance_across_A": 2.42, "interface_dipole_eV": 0.62}, "standard_errors": {}, "definitions": {"electron_barrier_eV": "The substrate's conduction edge less the Fermi level.", "hole_barrier_eV": "The Fermi level less the substrate's valence edge.", "work_of_separation_J_per_m2": "The energy to part the interface into two relaxed slabs, with the film still strained.", "shortest_distance_across_A": "The shortest distance between an atom of the substrate and one of the film.", "interface_dipole_eV": "How far joining raises the film's levels against the substrate's, from where a common vacuum level puts them."}, "search": ["the learned potential PET-MAD, with D3's dispersion, relaxed 32 placings, and has a work of separation of 1.02 J/m² for this one", "La₂SiO₅ ends, before relaxing and in one cell of its face, in O, La₂O₂ at 0.8 Å, SiO at 1.3 Å, O at 1.6 Å", "LaSe ends, before relaxing and in one cell of its face, in LaSe, LaSe at 3.0 Å"], "other_endings": [], "bonding": "shortest distance across 2.42 Å (La–O, the film's atom first); contacts within 1.17 times their covalent radii and 0.7 Å of both atoms' shortest: La–O 8.1 per nm² at 2.42–3.06 Å, Se–La 3.8 per nm² at 2.96–3.52 Å, La–Si 1.1 per nm² at 3.25–3.26 Å, La–La 0.5 per nm² at 3.79 Å", "structure": {"cell_A": [[4.05, 8.794, 0.0], [-16.985, 8.794, 0.0], [0.0, 0.0, 43.2]], "symbols": "O La O O La Si O O O O Si La O O La O O La O O La Si O O O O Si La O O La O O La O O La Si O O O O Si La O O La O O La O O La Si O O O O Si La O O La O O La O O La Si O O O O Si La O O La O O La O O La Si O O O O Si La O O La O O La O O La Si O O O O Si La O O La O O La O O La Si O O O O Si La O O La O O La O O La Si O O O O Si La O O La O O La O O La Si O O O O Si La O O La O O La O O La Si O O O O Si La O O La O O La O O La Si O O O O Si La O O La O O La O O La Si O O O O Si La O O La O O La O O La Si O O O O Si La O O La O O La O O La Si O O O O Si La O O La O La Se La Se La Se La Se La Se La Se La Se La Se La Se La Se La Se La Se La Se La Se La Se La Se La Se La Se La Se La Se La Se La Se La Se La Se La Se La Se La Se La Se La Se La Se La Se La Se La Se La Se La Se La Se La Se La Se La Se La Se", "substrate_atoms": 240, "positions_from_the_learned_potential_A": [[-10.25, 12.53, 6.8], [-9.06, 14.27, 7.85], [-3.14, 9.87, 7.59], [-13.0, 7.81, 7.6], [-15.13, 8.63, 7.65], [-10.35, 11.44, 7.96], [-11.22, 15.09, 8.03], [-6.71, 14.22, 8.39], [-9.17, 11.93, 9.01], [-4.68, 11.42, 8.96], [-9.47, 6.11, 9.1], [-4.81, 8.94, 9.28], [-7.18, 9.73, 9.4], [-12.64, 16.5, 9.52], [-6.88, 12.19, 9.8], [-9.12, 5.21, 10.4], [-8.64, 14.05, 10.44], [-10.45, 12.19, 11.16], [-13.08, 7.77, 11.3], [-3.63, 9.79, 11.32], [-8.4, 8.87, 11.35], [-8.85, 15.0, 11.72], [-8.26, 11.36, 11.77], [-5.78, 11.99, 12.04], [-10.1, 14.38, 12.58], [-11.68, 6.22, 12.83], [-7.06, 11.42, 12.88], [-11.58, 8.69, 13.23], [-12.28, 16.59, 13.25], [-6.86, 9.84, 13.29], [-9.48, 5.37, 13.45], [-7.3, 12.38, 14.15], [-10.8, 12.38, 14.19], [-8.93, 14.17, 14.89], [-3.36, 9.84, 15.06], [-12.82, 7.8, 15.1], [-15.08, 8.69, 15.11], [-10.56, 11.42, 15.46], [-11.13, 15.01, 15.52], [-10.65, 5.59, 15.77], [-9.3, 12.0, 16.33], [-4.77, 11.37, 16.58], [-9.38, 6.17, 16.63], [-4.86, 8.9, 16.98], [-7.13, 9.79, 17.0], [-12.54, 16.54, 17.04], [-6.96, 12.22, 17.2], [-9.14, 5.21, 17.9], [-8.6, 14.01, 17.94], [-10.47, 12.22, 18.64], [-13.09, 7.74, 18.81], [-3.62, 9.79, 18.85], [-8.37, 8.9, 18.86], [-8.84, 14.96, 19.21], [-8.27, 11.37, 19.27], [-5.79, 12.0, 19.52], [-10.1, 14.38, 20.08], [-11.7, 6.24, 20.35], [-7.07, 11.4, 20.36], [-11.57, 8.75, 20.71], [-12.33, 16.68, 20.79], [-6.87, 9.86, 20.84], [-9.52, 5.4, 20.87], [-7.42, 12.36, 21.61], [-10.91, 12.5, 22.03], [-9.0, 14.27, 22.34], [-3.3, 9.86, 22.65], [-12.77, 7.87, 22.64], [-15.05, 8.84, 22.77], [-10.42, 11.52, 23.2], [-11.17, 15.24, 22.8], [-10.72, 5.6, 23.14], [-9.13, 12.22, 23.96], [-4.42, 11.01, 24.64], [-9.43, 6.01, 24.05], [-4.75, 8.62, 24.36], [-6.96, 9.58, 24.68], [-12.54, 16.46, 24.64], [-6.66, 11.94, 24.0], [-9.35, 4.85, 25.17], [-0.28, 3.74, 6.8], [0.92, 5.48, 7.85], [-10.16, 9.87, 7.59], [1.03, 7.81, 7.6], [-1.1, 8.63, 7.65], [-0.38, 2.65, 7.96], [-1.25, 6.3, 8.03], [-13.72, 14.22, 8.39], [0.81, 3.13, 9.01], [-11.69, 11.42, 8.96], [-12.43, 14.9, 9.1], [-11.83, 8.94, 9.28], [-14.19, 9.73, 9.4], [-2.66, 7.7, 9.52], [-13.89, 12.19, 9.8], [-12.08, 14.01, 10.4], [1.33, 5.25, 10.44], [-0.47, 3.4, 11.16], [0.95, 7.77, 11.3], [-10.64, 9.79, 11.32], [-15.41, 8.87, 11.35], [1.12, 6.2, 11.72], [-15.27, 11.36, 11.77], [-12.79, 11.99, 12.04], [-0.13, 5.59, 12.58], [2.35, 6.22, 12.83], [-14.07, 11.42, 12.88], [2.44, 8.69, 13.23], [-2.3, 7.8, 13.25], [-13.87, 9.84, 13.29], [-12.44, 14.17, 13.45], [-14.31, 12.38, 14.15], [-0.83, 3.58, 14.19], [1.04, 5.37, 14.89], [-10.37, 9.84, 15.06], [1.2, 7.8, 15.1], [-1.06, 8.69, 15.11], [-0.59, 2.63, 15.46], [-1.16, 6.22, 15.52], [-13.61, 14.38, 15.77], [0.67, 3.2, 16.33], [-11.78, 11.37, 16.58], [-12.34, 14.96, 16.63], [-11.87, 8.9, 16.98], [-14.14, 9.79, 17.0], [-2.57, 7.74, 17.04], [-13.98, 12.22, 17.2], [-12.11, 14.01, 17.9], [1.37, 5.21, 17.94], [-0.5, 3.42, 18.64], [0.94, 7.74, 18.81], [-10.63, 9.79, 18.85], [-15.38, 8.9, 18.86], [1.13, 6.17, 19.21], [-15.28, 11.37, 19.27], [-12.8, 12.0, 19.52], [-0.12, 5.56, 20.1], [2.33, 6.23, 20.34], [-14.06, 11.41, 20.37], [2.47, 8.76, 20.73], [-2.21, 7.79, 20.71], [-13.87, 9.86, 20.82], [-12.45, 14.27, 20.82], [-14.28, 12.34, 21.67], [-0.89, 3.5, 21.88], [0.98, 5.26, 22.31], [-10.23, 9.98, 22.66], [1.16, 7.69, 22.63], [-1.09, 8.46, 22.69], [-0.54, 2.63, 23.2], [-1.34, 5.92, 23.19], [-13.62, 14.45, 23.22], [0.83, 3.27, 23.84], [-11.45, 11.3, 24.45], [-12.28, 15.01, 23.96], [-11.7, 8.83, 24.45], [-13.81, 9.84, 24.63], [-2.46, 7.64, 24.77], [-13.7, 12.13, 24.35], [-11.78, 13.98, 25.08], [-3.24, 12.53, 6.8], [-6.09, 5.48, 7.85], [-0.18, 1.08, 7.59], [-5.99, 7.81, 7.6], [-8.11, 8.63, 7.65], [-3.34, 11.44, 7.96], [-8.26, 6.3, 8.03], [-3.75, 5.42, 8.39], [-2.16, 11.93, 9.01], [-1.72, 2.62, 8.96], [-2.46, 6.11, 9.1], [2.2, 8.94, 9.28], [-0.17, 9.73, 9.4], [-9.67, 7.7, 9.52], [-3.92, 3.39, 9.8], [-2.1, 5.21, 10.4], [-5.68, 5.25, 10.44], [-3.44, 12.19, 11.16], [-6.06, 7.77, 11.3], [-0.67, 1.0, 11.32], [-1.39, 8.87, 11.35], [-5.89, 6.2, 11.72], [-1.24, 11.36, 11.77], [-2.82, 3.19, 12.04], [-7.14, 5.59, 12.58], [-4.66, 6.22, 12.83], [-4.1, 2.63, 12.88], [-4.57, 8.69, 13.23], [-9.31, 7.8, 13.25], [0.15, 9.84, 13.29], [-2.47, 5.37, 13.45], [-4.34, 3.58, 14.15], [-3.79, 12.38, 14.19], [-5.97, 5.37, 14.89], [-0.39, 1.05, 15.06], [-5.81, 7.8, 15.1], [-8.07, 8.69, 15.11], [-3.55, 11.42, 15.46], [-8.17, 6.22, 15.52], [-3.64, 5.59, 15.77], [-2.29, 12.0, 16.33], [-1.8, 2.58, 16.58], [-2.37, 6.17, 16.63], [2.15, 8.9, 16.98], [-0.12, 9.79, 17.0], [-9.58, 7.74, 17.04], [-4.0, 3.42, 17.2], [-2.13, 5.21, 17.9], [-5.64, 5.21, 17.94], [-3.46, 12.22, 18.64], [-6.07, 7.74, 18.81], [-0.66, 0.99, 18.85], [-1.36, 8.9, 18.86], [-5.88, 6.17, 19.21], [-1.26, 11.37, 19.27], [-2.83, 3.2, 19.52], [-7.09, 5.52, 20.15], [-4.65, 6.24, 20.28], [-4.1, 2.66, 20.4], [-4.53, 8.7, 20.73], [-9.34, 7.8, 20.82], [0.11, 9.93, 20.97], [-2.45, 5.41, 20.81], [-4.25, 3.7, 21.65], [-4.63, 12.18, 22.3], [-5.91, 5.51, 22.34], [-0.34, 1.04, 22.74], [-6.0, 7.86, 22.53], [-8.14, 8.63, 22.73], [-3.61, 11.37, 23.24], [-8.2, 6.16, 22.99], [-3.73, 6.67, 22.76], [-6.33, 3.41, 23.58], [-1.75, 2.43, 24.31], [-2.74, 6.22, 23.98], [2.24, 8.7, 24.43], [-0.09, 9.4, 24.65], [-9.66, 7.46, 24.73], [-4.09, 2.9, 24.2], [-3.67, 5.17, 24.79], [-1.77, 5.13, 36.1], [-2.13, 2.06, 36.4], [-2.13, 2.05, 33.24], [-1.77, 5.13, 33.2], [-1.75, 5.14, 30.23], [-2.16, 2.04, 30.3], [-2.12, 2.24, 27.43], [-1.64, 5.31, 27.18], [-4.36, 8.65, 36.1], [-4.72, 5.57, 36.4], [-4.72, 5.57, 33.24], [-4.36, 8.65, 33.2], [-4.34, 8.7, 30.27], [-4.7, 5.65, 30.21], [-4.51, 5.63, 27.25], [-4.33, 8.82, 27.28], [-1.04, 11.29, 36.1], [-1.4, 8.21, 36.4], [-1.4, 8.21, 33.24], [-1.04, 11.28, 33.2], [-1.03, 11.38, 30.2], [-1.38, 8.28, 30.03], [-1.25, 8.39, 26.73], [-1.1, 11.46, 27.07], [-10.26, 9.53, 36.1], [-10.63, 6.45, 36.4], [-10.63, 6.45, 33.24], [-10.26, 9.53, 33.2], [-10.29, 9.51, 30.23], [-10.62, 6.44, 30.14], [-10.38, 6.36, 27.13], [-10.41, 9.54, 27.19], [-6.94, 12.17, 36.1], [-7.31, 9.09, 36.4], [-7.31, 9.09, 33.24], [-6.94, 12.16, 33.2], [-6.96, 12.19, 30.21], [-7.31, 9.13, 30.11], [-7.42, 9.17, 27.01], [-7.19, 12.16, 27.13], [-7.68, 6.01, 36.1], [-3.99, 11.73, 36.4], [-3.99, 11.72, 33.24], [-7.68, 6.01, 33.2], [-7.65, 6.04, 30.21], [-4.0, 11.78, 30.06], [-4.08, 12.05, 26.92], [-7.39, 6.19, 27.13], [-12.85, 13.05, 36.1], [-13.21, 9.97, 36.4], [-13.21, 9.97, 33.24], [-12.85, 13.04, 33.2], [-12.87, 12.95, 30.27], [-13.25, 9.88, 30.27], [-13.51, 9.74, 27.35], [-13.02, 12.68, 27.33], [-9.53, 15.68, 36.1], [-9.9, 12.61, 36.4], [-9.9, 12.6, 33.24], [-9.53, 15.68, 33.2], [-9.54, 15.6, 30.14], [-9.91, 12.55, 30.04], [-10.21, 12.56, 26.38], [-9.32, 15.54, 26.72], [1.55, 7.77, 36.1], [1.18, 4.69, 36.4], [1.18, 4.69, 33.24], [1.55, 7.77, 33.2], [1.56, 7.75, 30.23], [1.19, 4.66, 30.27], [1.09, 4.48, 27.38], [1.63, 7.68, 27.18], [-16.17, 10.41, 36.1], [-12.48, 16.13, 36.4], [-12.48, 16.12, 33.24], [-16.17, 10.41, 33.2], [-16.22, 10.33, 30.21], [-12.49, 16.02, 30.15], [-12.39, 15.77, 27.11], [0.63, 1.4, 27.09]], "relaxed_positions_A": [[-10.25, 12.53, 6.8], [-9.06, 14.27, 7.85], [-3.14, 9.87, 7.59], [-13.0, 7.81, 7.6], [-15.13, 8.63, 7.65], [-10.35, 11.44, 7.96], [-11.22, 15.09, 8.03], [-6.71, 14.22, 8.39], [-9.17, 11.93, 9.01], [-4.68, 11.42, 8.96], [-9.47, 6.11, 9.1], [-4.81, 8.94, 9.28], [-7.18, 9.73, 9.4], [-12.64, 16.5, 9.52], [-6.88, 12.19, 9.8], [-9.12, 5.21, 10.4], [-8.64, 14.05, 10.44], [-10.45, 12.19, 11.16], [-13.08, 7.77, 11.3], [-3.63, 9.79, 11.32], [-8.4, 8.87, 11.35], [-8.85, 15.0, 11.72], [-8.26, 11.36, 11.77], [-5.78, 11.99, 12.04], [-10.1, 14.38, 12.58], [-11.68, 6.22, 12.83], [-7.06, 11.42, 12.88], [-11.58, 8.69, 13.23], [-12.28, 16.59, 13.25], [-6.86, 9.84, 13.29], [-9.48, 5.37, 13.45], [-7.3, 12.38, 14.15], [-10.8, 12.38, 14.19], [-8.93, 14.17, 14.89], [-3.36, 9.84, 15.06], [-12.82, 7.8, 15.1], [-15.08, 8.69, 15.11], [-10.56, 11.42, 15.46], [-11.13, 15.01, 15.52], [-10.65, 5.59, 15.77], [-9.3, 12.0, 16.33], [-4.77, 11.37, 16.58], [-9.38, 6.17, 16.63], [-4.86, 8.9, 16.98], [-7.13, 9.79, 17.0], [-12.54, 16.54, 17.04], [-6.96, 12.22, 17.2], [-9.14, 5.21, 17.9], [-8.6, 14.01, 17.94], [-10.47, 12.22, 18.64], [-13.09, 7.74, 18.81], [-3.62, 9.79, 18.85], [-8.37, 8.9, 18.86], [-8.84, 14.96, 19.21], [-8.27, 11.37, 19.27], [-5.79, 12.0, 19.52], [-10.1, 14.35, 20.06], [-11.69, 6.25, 20.33], [-7.06, 11.4, 20.38], [-11.57, 8.75, 20.77], [-12.3, 16.68, 20.73], [-6.87, 9.85, 20.83], [-9.51, 5.39, 20.92], [-7.41, 12.38, 21.61], [-10.9, 12.5, 21.97], [-8.99, 14.26, 22.35], [-3.26, 9.87, 22.61], [-12.76, 7.89, 22.64], [-15.06, 8.89, 22.84], [-10.44, 11.52, 23.16], [-11.12, 15.27, 22.82], [-10.69, 5.63, 23.12], [-9.13, 12.21, 23.9], [-4.39, 11.06, 24.61], [-9.41, 6.04, 24.06], [-4.76, 8.67, 24.38], [-6.97, 9.65, 24.61], [-12.52, 16.48, 24.64], [-6.67, 11.98, 24.04], [-9.34, 4.87, 25.18], [-0.28, 3.74, 6.8], [0.92, 5.48, 7.85], [-10.16, 9.87, 7.59], [1.03, 7.81, 7.6], [-1.1, 8.63, 7.65], [-0.38, 2.65, 7.96], [-1.25, 6.3, 8.03], [-13.72, 14.22, 8.39], [0.81, 3.13, 9.01], [-11.69, 11.42, 8.96], [-12.43, 14.9, 9.1], [-11.83, 8.94, 9.28], [-14.19, 9.73, 9.4], [-2.66, 7.7, 9.52], [-13.89, 12.19, 9.8], [-12.08, 14.01, 10.4], [1.33, 5.25, 10.44], [-0.47, 3.4, 11.16], [0.95, 7.77, 11.3], [-10.64, 9.79, 11.32], [-15.41, 8.87, 11.35], [1.12, 6.2, 11.72], [-15.27, 11.36, 11.77], [-12.79, 11.99, 12.04], [-0.13, 5.59, 12.58], [2.35, 6.22, 12.83], [-14.07, 11.42, 12.88], [2.44, 8.69, 13.23], [-2.3, 7.8, 13.25], [-13.87, 9.84, 13.29], [-12.44, 14.17, 13.45], [-14.31, 12.38, 14.15], [-0.83, 3.58, 14.19], [1.04, 5.37, 14.89], [-10.37, 9.84, 15.06], [1.2, 7.8, 15.1], [-1.06, 8.69, 15.11], [-0.59, 2.63, 15.46], [-1.16, 6.22, 15.52], [-13.61, 14.38, 15.77], [0.67, 3.2, 16.33], [-11.78, 11.37, 16.58], [-12.34, 14.96, 16.63], [-11.87, 8.9, 16.98], [-14.14, 9.79, 17.0], [-2.57, 7.74, 17.04], [-13.98, 12.22, 17.2], [-12.11, 14.01, 17.9], [1.37, 5.21, 17.94], [-0.5, 3.42, 18.64], [0.94, 7.74, 18.81], [-10.63, 9.79, 18.85], [-15.38, 8.9, 18.86], [1.13, 6.17, 19.21], [-15.28, 11.37, 19.27], [-12.8, 12.0, 19.52], [-0.12, 5.53, 20.08], [2.35, 6.22, 20.31], [-14.06, 11.42, 20.38], [2.47, 8.72, 20.77], [-2.21, 7.77, 20.65], [-13.87, 9.86, 20.82], [-12.45, 14.25, 20.88], [-14.27, 12.36, 21.66], [-0.96, 3.47, 21.9], [0.98, 5.22, 22.41], [-10.26, 9.97, 22.63], [1.13, 7.67, 22.56], [-1.1, 8.44, 22.68], [-0.59, 2.55, 23.19], [-1.36, 5.92, 23.15], [-13.54, 14.45, 23.15], [0.82, 3.13, 23.78], [-11.47, 11.31, 24.42], [-12.25, 15.02, 23.97], [-11.73, 8.83, 24.51], [-13.82, 9.85, 24.62], [-2.49, 7.62, 24.79], [-13.75, 12.19, 24.4], [-11.75, 13.98, 25.08], [-3.24, 12.53, 6.8], [-6.09, 5.48, 7.85], [-0.18, 1.08, 7.59], [-5.99, 7.81, 7.6], [-8.11, 8.63, 7.65], [-3.34, 11.44, 7.96], [-8.26, 6.3, 8.03], [-3.75, 5.42, 8.39], [-2.16, 11.93, 9.01], [-1.72, 2.62, 8.96], [-2.46, 6.11, 9.1], [2.2, 8.94, 9.28], [-0.17, 9.73, 9.4], [-9.67, 7.7, 9.52], [-3.92, 3.39, 9.8], [-2.1, 5.21, 10.4], [-5.68, 5.25, 10.44], [-3.44, 12.19, 11.16], [-6.06, 7.77, 11.3], [-0.67, 1.0, 11.32], [-1.39, 8.87, 11.35], [-5.89, 6.2, 11.72], [-1.24, 11.36, 11.77], [-2.82, 3.19, 12.04], [-7.14, 5.59, 12.58], [-4.66, 6.22, 12.83], [-4.1, 2.63, 12.88], [-4.57, 8.69, 13.23], [-9.31, 7.8, 13.25], [0.15, 9.84, 13.29], [-2.47, 5.37, 13.45], [-4.34, 3.58, 14.15], [-3.79, 12.38, 14.19], [-5.97, 5.37, 14.89], [-0.39, 1.05, 15.06], [-5.81, 7.8, 15.1], [-8.07, 8.69, 15.11], [-3.55, 11.42, 15.46], [-8.17, 6.22, 15.52], [-3.64, 5.59, 15.77], [-2.29, 12.0, 16.33], [-1.8, 2.58, 16.58], [-2.37, 6.17, 16.63], [2.15, 8.9, 16.98], [-0.12, 9.79, 17.0], [-9.58, 7.74, 17.04], [-4.0, 3.42, 17.2], [-2.13, 5.21, 17.9], [-5.64, 5.21, 17.94], [-3.46, 12.22, 18.64], [-6.07, 7.74, 18.81], [-0.66, 0.99, 18.85], [-1.36, 8.9, 18.86], [-5.88, 6.17, 19.21], [-1.26, 11.37, 19.27], [-2.83, 3.2, 19.52], [-7.09, 5.5, 20.13], [-4.64, 6.24, 20.27], [-4.09, 2.65, 20.41], [-4.53, 8.68, 20.78], [-9.33, 7.81, 20.77], [0.11, 9.91, 20.94], [-2.45, 5.39, 20.86], [-4.25, 3.69, 21.66], [-4.62, 12.17, 22.23], [-5.88, 5.52, 22.41], [-0.42, 0.97, 22.7], [-6.0, 7.89, 22.52], [-8.14, 8.64, 22.76], [-3.59, 11.38, 23.2], [-8.18, 6.16, 22.98], [-3.73, 6.71, 22.73], [-6.3, 3.42, 23.53], [-1.77, 2.36, 24.34], [-2.75, 6.23, 23.96], [2.17, 8.55, 24.46], [-0.14, 9.34, 24.61], [-9.63, 7.51, 24.71], [-4.09, 2.86, 24.26], [-3.67, 5.14, 24.72], [-1.79, 5.17, 36.14], [-2.16, 2.09, 36.43], [-2.15, 2.09, 33.28], [-1.79, 5.17, 33.24], [-1.77, 5.17, 30.24], [-2.17, 2.1, 30.31], [-2.09, 2.29, 27.38], [-1.69, 5.34, 27.21], [-4.38, 8.69, 36.14], [-4.74, 5.61, 36.43], [-4.74, 5.61, 33.28], [-4.38, 8.68, 33.24], [-4.37, 8.74, 30.28], [-4.72, 5.69, 30.21], [-4.61, 5.72, 27.15], [-4.33, 8.88, 27.3], [-1.06, 11.33, 36.14], [-1.42, 8.25, 36.43], [-1.42, 8.25, 33.28], [-1.06, 11.32, 33.24], [-1.04, 11.42, 30.19], [-1.41, 8.3, 30.07], [-1.27, 8.42, 26.75], [-1.07, 11.49, 27.1], [-10.28, 9.57, 36.14], [-10.65, 6.49, 36.43], [-10.65, 6.49, 33.28], [-10.28, 9.56, 33.24], [-10.3, 9.53, 30.25], [-10.64, 6.46, 30.17], [-10.46, 6.35, 27.14], [-10.4, 9.54, 27.21], [-6.97, 12.21, 36.14], [-7.33, 9.13, 36.43], [-7.33, 9.12, 33.28], [-6.96, 12.2, 33.24], [-6.97, 12.21, 30.22], [-7.33, 9.15, 30.14], [-7.41, 9.12, 26.97], [-7.21, 12.14, 27.14], [-7.7, 6.05, 36.14], [-4.01, 11.77, 36.43], [-4.01, 11.76, 33.28], [-7.7, 6.05, 33.24], [-7.68, 6.08, 30.26], [-4.01, 11.82, 30.11], [-4.08, 12.02, 26.92], [-7.51, 6.16, 27.27], [-12.87, 13.08, 36.14], [-13.24, 10.01, 36.43], [-13.23, 10.0, 33.28], [-12.87, 13.08, 33.24], [-12.88, 12.99, 30.31], [-13.26, 9.92, 30.31], [-13.5, 9.79, 27.36], [-13.01, 12.74, 27.38], [-9.55, 15.72, 36.14], [-9.92, 12.65, 36.43], [-9.92, 12.64, 33.28], [-9.55, 15.72, 33.24], [-9.54, 15.64, 30.11], [-9.93, 12.58, 30.08], [-10.21, 12.6, 26.32], [-9.38, 15.6, 26.82], [1.53, 7.81, 36.14], [1.16, 4.73, 36.43], [1.16, 4.73, 33.28], [1.53, 7.81, 33.24], [1.54, 7.81, 30.27], [1.18, 4.72, 30.24], [1.12, 4.71, 27.26], [1.62, 7.88, 27.3], [-16.19, 10.45, 36.14], [-12.5, 16.16, 36.43], [-12.5, 16.16, 33.28], [-16.19, 10.44, 33.24], [-16.21, 10.41, 30.2], [-12.5, 16.08, 30.19], [-12.43, 15.83, 27.11], [0.68, 1.53, 27.11]], "largest_force_eV_per_A": 0.072}, "notes_on_the_results": {"warnings": ["The joined cell has rearranged, moving an atom of O in La₂SiO₅ by 1.7 Å, and another search could end elsewhere."]}, "run_times": ["structure search with the learned potential PET-MAD and D3 (320 atoms): 908 s on 16 vCPUs (AMD EPYC).", "r²SCAN+rVV10 potentials and edges of a bulk crystal in our DFT code (32 atoms): 19 s on 16 vCPUs (Intel Xeon).", "HSE06 band edges of a bulk crystal in our DFT code (32 atoms): 12 s on 60 vCPUs (AMD EPYC).", "r²SCAN+rVV10 relaxation of a slab in our DFT code (320 atoms): 2,612 s on 60 vCPUs (Intel Xeon).", "r²SCAN+rVV10 single point of a slab in our DFT code (320 atoms): 475 s on 60 vCPUs (AMD EPYC).", "r²SCAN+rVV10 relaxation of a slab in our DFT code, 2 runs (80 to 240 atoms): 54 to 738 s each on 16 vCPUs (AMD EPYC).", "r²SCAN+rVV10 single point of a slab in our DFT code, 2 runs (80 to 240 atoms): 61 to 465 s each on 16 vCPUs (AMD EPYC, Intel Xeon).", "r²SCAN+rVV10 relaxation of a slab in our DFT code, with no result as it stopped with an error, 2 runs: 560 to 761 s each on 16 vCPUs (Intel Xeon)."]}